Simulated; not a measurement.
{"series": "Adsorption of compounds of C on fluorinated α-Al₂O₃(0001), with 15.3 bridging F per nm²", "what_changes": "the ligands", "about": "These values are gathered from the members' own records, and the series may have further members that aren't given here. A pair of members is compared in the methods that have both. The methods disagree on it if two put it in opposite orders, each by more than any stated margin, and it's otherwise too close to tell if one is within that margin. Signs are counted likewise. A percentage is null where the mean size is within the margin. Agreement between methods doesn't show that they're right.", "quantities": [{"quantity": "adsorption energy, in eV", "methods_and_checks": ["Plane-wave PAW DFT, with one adsorbate in a periodic slab's cell. A learned potential proposed the poses, r²SCAN+rVV10 relaxed the best, and the other functionals took its lowest structure, which they relaxed again on metals and left as it was elsewhere, so another form may be lower in them. Each value is for the lowest structure found in which the adsorbate stays whole, counted from the clean slab and the free adsorbate, and is negative for binding. A member that reacted in every start, or in effect in its lowest structure, is missing. Reactions weren't searched for and no barrier was calculated, so a member with no remark on a lower product may be only metastable too. Members can also differ in their cell, as each one's coverage shows, and unlike surfaces in their slab's thickness and in how fully they're ended."], "members": [{"member": "CH4", "note": "0.7 per nm²; no bond to the surface; its class is unchecked against measurements", "r²SCAN+rVV10": -0.11, "rev-vdW-DF2": -0.1, "RPBE-D3": -0.13, "HSE06-D3": -0.14, "ωB97M-V": -0.12}, {"member": "CH3F", "note": "0.7 per nm²; no bond to the surface; its class is unchecked against measurements", "r²SCAN+rVV10": -0.21, "rev-vdW-DF2": -0.15, "RPBE-D3": -0.15, "HSE06-D3": -0.18, "ωB97M-V": -0.2}, {"member": "CH2F2", "note": "0.7 per nm²; no bond to the surface; its class is unchecked against measurements", "r²SCAN+rVV10": -0.21, "rev-vdW-DF2": -0.15, "RPBE-D3": -0.14, "HSE06-D3": -0.17, "ωB97M-V": -0.2}, {"member": "CHF3", "note": "0.7 per nm²; no bond to the surface; its class is unchecked against measurements", "r²SCAN+rVV10": -0.21, "rev-vdW-DF2": -0.16, "RPBE-D3": -0.16, "HSE06-D3": -0.19, "ωB97M-V": -0.21}, {"member": "CF4", "note": "0.7 per nm²; no bond to the surface; its class is unchecked against measurements", "r²SCAN+rVV10": -0.21, "rev-vdW-DF2": -0.14, "RPBE-D3": -0.11, "HSE06-D3": -0.15, "ωB97M-V": -0.19}], "agreement": {"margin": 0.05, "all methods": {"on_each_member's_sign": {"agree": 5, "disagree": 0}, "on_each_pair's_order": {"agree": 0, "disagree": 0, "too_close_to_tell": 10}}, "rev-vdW-DF2 against r²SCAN+rVV10": {"on_each_member's_sign": {"agree": 5, "disagree": 0}, "on_each_pair's_order": {"agree": 1, "disagree": 0, "too_close_to_tell": 9}, "mean_difference": 0.05, "mean_absolute_difference_as_percent_of_the_mean_size": 26.3, "mean_absolute_difference_in_changes_between_members_as_percent_of_their_mean_size": null}, "RPBE-D3 against r²SCAN+rVV10": {"on_each_member's_sign": {"agree": 5, "disagree": 0}, "on_each_pair's_order": {"agree": 0, "disagree": 0, "too_close_to_tell": 10}, "mean_difference": 0.052, "mean_absolute_difference_as_percent_of_the_mean_size": 31.6, "mean_absolute_difference_in_changes_between_members_as_percent_of_their_mean_size": null}, "HSE06-D3 against r²SCAN+rVV10": {"on_each_member's_sign": {"agree": 5, "disagree": 0}, "on_each_pair's_order": {"agree": 0, "disagree": 0, "too_close_to_tell": 10}, "mean_difference": 0.024, "mean_absolute_difference_as_percent_of_the_mean_size": 18.9, "mean_absolute_difference_in_changes_between_members_as_percent_of_their_mean_size": null}, "ωB97M-V against r²SCAN+rVV10": {"on_each_member's_sign": {"agree": 5, "disagree": 0}, "on_each_pair's_order": {"agree": 4, "disagree": 0, "too_close_to_tell": 6}, "mean_difference": 0.006, "mean_absolute_difference_as_percent_of_the_mean_size": 5.3, "mean_absolute_difference_in_changes_between_members_as_percent_of_their_mean_size": null}}}]}